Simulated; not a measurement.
{"series": "The ideal strength of MnP-type crystals in shear on (0 1 0) along [1 0 0]", "what_changes": "the crystal", "about": "These values are gathered from the members' own records, and the series may have further members that aren't given here. A pair of members is compared in the methods that have both. The methods disagree on it if two put it in opposite orders, each by more than any stated margin, and it's otherwise too close to tell if one is within that margin. Signs are counted likewise. A percentage is null where the mean size is within the margin. Agreement between methods doesn't show that they're right.", "quantities": [{"quantity": "the peak stress, in GPa", "methods_and_checks": ["The ideal strength is the first peak of the true stress against the engineering strain, along a path that keeps the cell's periodicity and the symmetry that the load leaves. It is an upper bound for a crystal with no defects, and real ones usually fail far below it. Each functional followed its own path in VASP 6.6.1 (a patched build). On the cases calculated so far, the main method missed its check against published measurements, most of them taken from abstracts or at second hand: a crystal's lowest limit in shear differed from the stress at an indenter's first pop-in by 38% (1.9 GPa) at the median of 22 crystals, and was the higher in 12, and the order was right in 83% of the pairs whose measurements differ by over 30%."], "members": [{"member": "MnP-type NiSi", "r2SCAN": 16.3, "PBEsol": 15.1, "RPBE": 13.5}, {"member": "MnP-type NiGe", "r2SCAN": 15.0, "PBEsol": 13.8, "RPBE": 11.3}, {"member": "MnP-type PdSi", "r2SCAN": 8.99, "PBEsol": 9.95, "RPBE": 7.78}, {"member": "MnP-type PtSi", "note": "In r²SCAN this structure is unstable, or nearly so, even with no load: its lowest phonon is 0.87i THz at Γ, and its stiffness's least eigenvalue 54 GPa. So the values are those of a crystal that may distort only as far as its cell and symmetry allow. The peak is far out, so a distortion that the path forbids may well set in much earlier. In r²SCAN the structure changes abruptly, or the stress dips, just past 29.8% strain and 6.64 GPa, so its highest stress may be another form's. In RPBE the structure changes abruptly, or the stress dips, just past 30.6% strain and 5.8 GPa, so its highest stress may be another form's. The real crystal is stable. ", "PBEsol": 7.38, "RPBE": 6.38}]}, {"quantity": "the strain at the peak, in per cent", "methods_and_checks": ["The ideal strength is the first peak of the true stress against the engineering strain, along a path that keeps the cell's periodicity and the symmetry that the load leaves. It is an upper bound for a crystal with no defects, and real ones usually fail far below it. Each functional followed its own path in VASP 6.6.1 (a patched build). On the cases calculated so far, the main method missed its check against published measurements, most of them taken from abstracts or at second hand: a crystal's lowest limit in shear differed from the stress at an indenter's first pop-in by 38% (1.9 GPa) at the median of 22 crystals, and was the higher in 12, and the order was right in 83% of the pairs whose measurements differ by over 30%."], "members": [{"member": "MnP-type NiSi", "r2SCAN": 16.4, "PBEsol": 14.9, "RPBE": 15.9}, {"member": "MnP-type NiGe", "r2SCAN": 18.6, "PBEsol": 16.7, "RPBE": 17.5}, {"member": "MnP-type PdSi", "r2SCAN": 21.0, "PBEsol": 19.1, "RPBE": 19.2}, {"member": "MnP-type PtSi", "note": "In r²SCAN this structure is unstable, or nearly so, even with no load: its lowest phonon is 0.87i THz at Γ, and its stiffness's least eigenvalue 54 GPa. So the values are those of a crystal that may distort only as far as its cell and symmetry allow. The peak is far out, so a distortion that the path forbids may well set in much earlier. In r²SCAN the structure changes abruptly, or the stress dips, just past 29.8% strain and 6.64 GPa, so its highest stress may be another form's. In RPBE the structure changes abruptly, or the stress dips, just past 30.6% strain and 5.8 GPa, so its highest stress may be another form's. The real crystal is stable. ", "PBEsol": 29.8, "RPBE": 39.4}]}]}